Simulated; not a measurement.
{"formula": "Ba2SnTe2S2", "space_group": "P2_1/m", "property": "Seebeck coefficient against doping and temperature", "of": {"carriers": "holes"}, "method": {"name": "Boltzmann equation at a constant relaxation time, on HSE06's bands with spin–orbit coupling, as our own script fitted them to its levels and r²SCAN's", "program": "The DFT code and BoltzTraP2 26.3.1", "known_error": "In our tests on 16 doped crystals with gaps under 1 eV in r²SCAN, it missed 66 measured coefficients by 20 μV/K in the median, and nine in ten by under 70. Our checks add no k-points between the lines that a note describes, so a value can occasionally be off by several times what they show, above all where many bands cross near an edge, as in a supercell."}, "notes": ["Each mass is that of one parabolic band with as many holes and the same conductivity or Seebeck coefficient.", "The values without an axis are for grains of all orientations side by side. In so low a symmetry the axes are the conductivity's principal ones, which are found anew at each doping and temperature.", "While one sign of carrier conducts, the coefficient depends on how the relaxation time changes with energy, and not on its length. The second set of values has scattering in proportion to the density of states, which in doped crystals missed measurements by more, nearly always falling short, and sometimes had the wrong sign.", "The highest power factor is sought among the dopings of 10¹⁷ to 10²¹ per cm³ that give the coefficient the carriers' own sign, and leave the Fermi level within 0.5 eV of the gap.", "Doping only moves the Fermi level in the static crystal's bands, which is crude at 10²¹ per cm³. Phonon drag and polarons are left out, and whether the crystal can be so doped or so heated isn't calculated.", "The remaining notes are on the crystal's structure and ground state.", "Without spin–orbit coupling, a narrow gap in r²SCAN+rVV10 of a compound of Sb, Te, Hg or Tl can be too wide as well as too narrow."], "structure": {"cell": {"a": 7.555, "b": 7.127, "c": 9.043, "beta": 107.29}, "sites": [["Ba", "2e", 0.1939, 0.25, 0.0459], ["Ba", "2e", 0.2152, 0.25, 0.5581], ["Sn", "2e", 0.7649, 0.25, 0.6876], ["Te", "2e", 0.5903, 0.25, 0.3791], ["Te", "2e", 0.6083, 0.25, 0.921], ["S", "4f", 0.0124, 0.0034, 0.2582]], "relaxed_in": "r²SCAN+rVV10", "starting_structure": "a guess, made by putting other elements into another crystal's structure, and relaxing or resizing it with learned potentials"}, "values": {"net_doping_per_cm3": [1e+18, 1e+19, 1e+20, 1e+21], "seebeck_coefficient_microvolt_per_K": {"300 K": [418, 227, 83, 20], "600 K": [519, 324, 150, 43], "900 K": [581, 385, 200, 67]}, "seebeck_coefficient_with_scattering_by_density_of_states_microvolt_per_K": {"300 K": [361, 172, 37, -13], "600 K": [451, 256, 84, -12], "900 K": [506, 311, 126, -3]}, "seebeck_coefficient_by_axis_microvolt_per_K": {"best conducting": {"300 K": [418, 227, 81, 25], "600 K": [518, 322, 148, 47], "900 K": [580, 384, 199, 68]}, "second": {"300 K": [414, 224, 85, 22], "600 K": [522, 327, 157, 53], "900 K": [589, 396, 213, 84]}, "third": {"300 K": [420, 229, 84, -6], "600 K": [519, 324, 147, 7], "900 K": [573, 377, 188, 29]}}, "conductivity_over_relaxation_time_1e18_per_ohm_m_s": {"300 K": [0.053, 0.51, 4.2, 22], "600 K": [0.044, 0.43, 3.8, 20], "900 K": [0.036, 0.36, 3.2, 19]}, "conductivity_over_relaxation_time_by_axis_1e18_per_ohm_m_s": {"best conducting": {"300 K": [0.096, 0.94, 7.7, 38], "600 K": [0.079, 0.78, 6.8, 37], "900 K": [0.065, 0.64, 5.8, 34]}, "second": {"300 K": [0.035, 0.34, 2.7, 17], "600 K": [0.029, 0.28, 2.5, 16], "900 K": [0.024, 0.24, 2.2, 15]}, "third": {"300 K": [0.028, 0.27, 2.3, 9.5], "600 K": [0.023, 0.23, 2.0, 8.6], "900 K": [0.019, 0.19, 1.7, 7.7]}}, "undoped_seebeck_coefficient_microvolt_per_K": {"600 K": -330, "900 K": -296}, "undoped_seebeck_coefficient_with_scattering_by_density_of_states_microvolt_per_K": {"600 K": -409, "900 K": -343}, "undoped_seebeck_coefficient_by_axis_microvolt_per_K": {"best conducting": {"600 K": -928, "900 K": -698}, "second": {"600 K": 763, "900 K": 536}, "third": {"600 K": -122, "900 K": -132}}, "undoped_conductivity_over_relaxation_time_1e18_per_ohm_m_s": {"600 K": 1.3e-05, "900 K": 0.0016}, "undoped_conductivity_over_relaxation_time_by_axis_1e18_per_ohm_m_s": {"best conducting": {"600 K": 2.2e-05, "900 K": 0.0029}, "second": {"600 K": 1.1e-05, "900 K": 0.0013}, "third": {"600 K": 5.8e-06, "900 K": 0.00069}}, "undoped_carriers_of_each_sign_per_cm3": {"600 K": 110000000000000.0, "900 K": 1.5e+16}, "fermi_level_below_the_valence_band_top_eV": {"300 K": [-0.06, 0.01, 0.12, 0.39], "600 K": [-0.18, -0.06, 0.09, 0.38], "900 K": [-0.34, -0.16, 0.04, 0.35]}, "conductivity_mass_in_electron_masses": {"300 K": [0.53, 0.55, 0.67, 1.3], "600 K": [0.65, 0.66, 0.75, 1.4], "900 K": [0.78, 0.79, 0.87, 1.5]}, "seebeck_mass_in_electron_masses": {"300 K": [0.55, 0.56, 0.62, 0.66], "600 K": [0.61, 0.61, 0.66, 0.72], "900 K": [0.66, 0.67, 0.69, 0.76]}, "highest_power_factor_over_relaxation_time_1e10_W_per_m_K2_s": {"300 K": 3.2, "600 K": 8.5, "900 K": 14}, "doping_at_that_power_factor_per_cm3": {"300 K": 4e+19, "600 K": 1e+20, "900 K": 2e+20}, "seebeck_coefficient_at_that_power_factor_microvolt_per_K": {"300 K": 137, "600 K": 140, "900 K": 155}, "gap_of_these_bands_eV": 1.3}, "ground_state": {"method": "r²SCAN+rVV10", "program": "dft", "energy_above_hull_meV_per_atom": 0, "magnetic_order": "none"}, "notes_on_the_results": {"notes": ["The bands are r²SCAN's, corrected by a fit to HSE06's own levels at 36 k-points. Near the edges the fit misses a point that is left out of it by about 1 meV, on average.", "The bands have a gap of 1.30 eV, against a gap of 0.92 eV in r²SCAN with spin–orbit coupling.", "Within 0.3 eV of their top, the valence bands have maxima at Γ (one valley).", "The sums count the calculated bands' states within 1.2 eV of the band edges, with BoltzTraP2's limit on the Fermi function's argument (fd._FD_XMAX) set to 60. For the second set, our script finds the mean squared velocity at each energy in bins of 0.005 meV, on up to eight randomly shifted k-meshes.", "BoltzTraP2 interpolated the bands from 1,358 k-points that symmetry leaves distinct, and misses further points near the edges by about 1 meV. The crystal's lattice planes lie up to 8.6 Å apart, so each k-point near a band edge was put on a line of 12 across the zone, at right angles to those planes. As a check, the sums were repeated with lines of half as many, and with a Fourier series that is smoother from one line to the next, each time with other random shifts. That changes the given tables of Seebeck coefficients and conductivities by 4% or less, with a coefficient's size taken as at least 86 μV/K and at most 500.", "The undoped values hang on the gap, and the coefficient above all on the assumption that electrons and holes have the same relaxation time. At 600 and 900 K they hold only for a perfect crystal, since a real one's defects can outnumber so few carriers. At 300 K so few carriers cross the gap that they aren't given."]}, "run_times": {"this_property": ["r²SCAN single point (14 atoms, 24 k-points): 14 s on 4 vCPUs (AMD EPYC).", "r²SCAN single point (14 atoms, 90 k-points): 10 s on 16 vCPUs (AMD EPYC).", "r²SCAN single point with band energies (14 atoms, 24 k-points, bands at 76 k-points): 12 s on 16 vCPUs (AMD EPYC).", "r²SCAN single point with band energies, 2 runs (14 atoms, 24 k-points): 17 s (bands at 10 k-points) and 20 s (bands at 21 k-points) on 4 vCPUs (AMD EPYC).", "r²SCAN+SOC single point with band energies, 8 runs (14 atoms, 24 k-points): from 16 s (bands at 6 k-points) to 2.7 min (bands at 97 k-points) on 16 vCPUs, summing to 8.4 min.", "Gaussian-process model of a hybrid's correction to the bands, 3 runs: 1 to 2 s each on 4 vCPUs (AMD EPYC), summing to 5 s.", "HSE06+SOC single point with band energies, 3 runs (14 atoms, 12 k-points, light settings): from 1.8 min to 2.5 min (both of those: bands at 9 k-points) on 32 vCPUs (Intel Xeon), summing to 6.3 min.", "r²SCAN+SOC single point with band energies, 11 runs (14 atoms, 24 k-points, bands at 92 k-points): 67 s to 3.5 min each on 16 vCPUs (Intel Xeon), summing to 24 min.", "BoltzTraP2, band interpolation and Boltzmann transport, 3 runs (14 atoms, 7 bands): from 16 s to 36 s (both of those: 1,358 irreducible k-points) on 4 vCPUs (AMD EPYC), summing to 78 s.", "BoltzTraP2, band interpolation and search for valleys (14 atoms, 7 bands, 352 irreducible k-points): 7 s on 4 vCPUs (AMD EPYC).", "Together these used 12 vCPU-hours."]}}